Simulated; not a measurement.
{"formula": "Mg3Ta6O11", "space_group": "P-3m1", "property": "Seebeck coefficient against doping and temperature", "of": {"carriers": "holes"}, "method": {"name": "Boltzmann equation at a constant relaxation time, on HSE06's bands with spin–orbit coupling, as our own script fitted them to its levels and r²SCAN's", "program": "The DFT code and BoltzTraP2 26.3.1", "known_error": "In our tests on 16 doped crystals with gaps under 1 eV in r²SCAN, it missed 66 measured coefficients by 20 μV/K in the median, and nine in ten by under 70."}, "notes": ["BoltzTraP2 interpolated the bands from 127 k-points that symmetry leaves distinct, and misses further points near the edges by about 1 meV.", "Each mass is that of one parabolic band with as many holes and the same conductivity or Seebeck coefficient. Those are of the holes alone, and count the undoped crystal's own among them.", "The values without an axis are for grains of all orientations side by side.", "While one sign of carrier conducts, the coefficient depends on how the relaxation time changes with energy, and not on its length. The second set of values has scattering in proportion to the density of states, which in doped crystals missed measurements by more, nearly always falling short, and sometimes had the wrong sign.", "The highest power factor is sought among the dopings of 10¹⁷ to 10²¹ per cm³ that give the coefficient the carriers' own sign, and leave the Fermi level within 0.5 eV of the gap.", "Doping only moves the Fermi level in the static crystal's bands, which is crude at 10²¹ per cm³. Phonon drag and polarons are left out, and whether the crystal can be so doped or so heated isn't calculated.", "The remaining notes are on the crystal's structure and ground state.", "With spin–orbit coupling a gap in r²SCAN is usually too narrow, so it needn't be nearer the real one than the gap without."], "caution": "Some of these results are doubtful; see the notes after them.", "values": {"net_doping_per_cm3": [1e+18, 1e+19, 1e+20, 1e+21], "seebeck_coefficient_microvolt_per_K": {"300 K": [554, 357, 175, 55], "600 K": [655, 457, 264, 102], "900 K": [546, 513, 319, 141]}, "seebeck_coefficient_with_scattering_by_density_of_states_microvolt_per_K": {"300 K": [487, 291, 114, 28], "600 K": [585, 387, 196, 50], "900 K": [542, 445, 251, 78]}, "seebeck_coefficient_by_axis_microvolt_per_K": {"a": {"300 K": [559, 362, 181, 60], "600 K": [663, 465, 272, 107], "900 K": [596, 520, 326, 145]}, "c": {"300 K": [534, 337, 149, 3], "600 K": [609, 411, 216, 52], "900 K": [260, 460, 270, 100]}}, "conductivity_over_relaxation_time_1e18_per_ohm_m_s": {"300 K": [0.016, 0.16, 1.5, 10], "600 K": [0.013, 0.13, 1.2, 9.4], "900 K": [0.012, 0.1, 0.98, 8.0]}, "conductivity_over_relaxation_time_by_axis_1e18_per_ohm_m_s": {"a": {"300 K": [0.019, 0.19, 1.8, 14], "600 K": [0.016, 0.16, 1.6, 13], "900 K": [0.015, 0.13, 1.3, 11]}, "c": {"300 K": [0.0098, 0.097, 0.86, 2.8], "600 K": [0.006, 0.059, 0.54, 2.5], "900 K": [0.0054, 0.038, 0.35, 2.1]}}, "undoped_seebeck_coefficient_microvolt_per_K": {"600 K": -215, "900 K": -197}, "undoped_seebeck_coefficient_with_scattering_by_density_of_states_microvolt_per_K": {"600 K": 194, "900 K": -19}, "undoped_seebeck_coefficient_by_axis_microvolt_per_K": {"a": {"600 K": -7, "900 K": -54}, "c": {"600 K": -696, "900 K": -556}}, "undoped_conductivity_over_relaxation_time_1e18_per_ohm_m_s": {"600 K": 0.0001, "900 K": 0.0072}, "undoped_conductivity_over_relaxation_time_by_axis_1e18_per_ohm_m_s": {"a": {"600 K": 0.0001, "900 K": 0.0078}, "c": {"600 K": 9e-05, "900 K": 0.0062}}, "undoped_carriers_of_each_sign_per_cm3": {"600 K": 3200000000000000.0, "900 K": 2.8e+17}, "fermi_level_below_the_valence_band_top_eV": {"300 K": [-0.1, -0.04, 0.03, 0.17], "600 K": [-0.27, -0.15, -0.02, 0.15], "900 K": [-0.46, -0.28, -0.1, 0.12]}, "conductivity_mass_in_electron_masses": {"300 K": [1.7, 1.8, 1.9, 2.7], "600 K": [2.2, 2.2, 2.3, 3.0], "900 K": [2.8, 2.8, 2.9, 3.5]}, "seebeck_mass_in_electron_masses": {"300 K": [1.6, 1.6, 1.7, 1.9], "600 K": [1.7, 1.7, 1.8, 1.8], "900 K": [1.8, 1.8, 1.8, 1.9]}, "highest_power_factor_over_relaxation_time_1e10_W_per_m_K2_s": {"300 K": 4.8, "600 K": 11, "900 K": 16}, "doping_at_that_power_factor_per_cm3": {"300 K": 2e+20, "600 K": 4e+20, "900 K": 7e+20}, "seebeck_coefficient_at_that_power_factor_microvolt_per_K": {"300 K": 139, "600 K": 155, "900 K": 168}, "gap_of_these_bands_eV": 1.17}, "structure": {"cell": {"a": 6.043, "c": 7.466}, "sites": [["Mg", "1a", 0, 0, 0], ["Mg", "2d", "1/3", "2/3", 0.0744], ["Ta", "6i", 0.1532, 0.8468, 0.6519], ["O", "2d", "1/3", "2/3", 0.8091], ["O", "3f", 0.5, 0, 0.5], ["O", "6i", 0.1563, 0.8437, 0.1725]], "relaxed_in": "r²SCAN", "starting_structure": "a guess, made by putting other elements into another crystal's structure, and relaxing or resizing it with learned potentials"}, "ground_state": {"method": "r²SCAN", "program": "dft", "energy_above_hull_meV_per_atom": 6, "magnetic_order": "none"}, "notes_on_the_results": {"notes": ["The bands are r²SCAN's, corrected by a fit to HSE06's own levels at 36 k-points. Near the edges the fit misses a point that is left out of it by about 3 meV, on average.", "The bands have a gap of 1.17 eV, against a gap of 0.51 eV in r²SCAN with spin–orbit coupling.", "Within 0.3 eV of their top, the valence bands have maxima at Γ (one valley).", "The undoped crystal's own electrons and holes change the coefficient by 10 μV/K or more up to 10¹⁸ per cm³ at 900 K, and the second set's often at heavier doping and lower temperature too. Those values hang on the gap, and on giving electrons and holes the same relaxation time.", "The undoped values hang on the gap, and the coefficient above all on the assumption that electrons and holes have the same relaxation time. At 600 K the two sets disagree even in its sign, so the bands alone don't settle it. At 600 K they hold only for a perfect crystal, since a real one's defects can outnumber so few carriers. At 600 K the coefficient can be tens of μV/K off, since the sums count no state over 18 kT from the Fermi level. At 300 K the gap is too wide for the sums to give them.", "The remaining notes are on the crystal's structure and ground state.", "At its size, the gap in r²SCAN is typically 20 to 40% too narrow, by our tests, and can be under half the real one."]}, "run_times": {"this_property": ["r²SCAN+SOC single point with band energies, 6 runs (20 atoms, 100 k-points): from 12 s (bands at 6 k-points) to 30 s (bands at 54 k-points) on 16 vCPUs (AMD EPYC), summing to 2.1 min.", "Gaussian-process model of a hybrid's correction to the bands, 3 runs: 1 s each on 4 vCPUs (AMD EPYC), summing to 3 s.", "HSE06+SOC single point with band energies, 3 runs (20 atoms, 18 k-points, light settings): from 2.3 min (bands at 12 k-points) to 2.7 min (bands at 9 k-points) on 16 vCPUs (AMD EPYC), summing to 7.3 min.", "BoltzTraP2, band interpolation and Boltzmann transport (20 atoms, 5 bands, 127 irreducible k-points): 4 s on 4 vCPUs (AMD EPYC).", "BoltzTraP2, band interpolation and search for valleys (20 atoms, 5 bands, 127 irreducible k-points): 2 s on 4 vCPUs (AMD EPYC).", "Together these used 2.5 vCPU-hours."]}}